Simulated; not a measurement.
{"property": "ideal tensile strength", "host": "Ru", "host_structure": "hcp", "load": "tension along [0 0 0 1]", "guest": "Re on 1 of 16 Ru sites", "cell": "Ru15Re", "series": ["The ideal strength of hcp Ru in tension along [0 0 0 1], with a guest on 1 of 16 Ru sites", "The ideal strength of hcp Ru in tension along [0 0 0 1], by its share of Re on Ru sites"], "definition": "The crystal is stretched along [0 0 0 1], which is z, with its atoms and the other five stresses relaxed. The x axis is along [2 -1 -1 0]. The guests form an ordered, neutral superlattice, whether or not so much would dissolve. Its planes of guests can set the peak, so a random solution's strength may be quite different. The ideal strength is the first peak of the true stress against the engineering strain, along a path that keeps the cell's periodicity and the symmetry that the load leaves. It is an upper bound for a crystal with no defects, and real ones usually fail far below it.", "method": "r²SCAN, PBEsol and RPBE each relaxed the crystal and followed its own path, in VASP 6.6.1 (a patched build), in a cell of 16 atoms with 486 k-points and Methfessel–Paxton smearing of 0.2 eV. All values are from plane waves to 600 eV and the PAW datasets Ru_sv_GW and Re_sv_GW (but Re_pv in PBEsol). Stresses were corrected for the basis's Pulay stress. An optimiser of ours relaxed whatever the load's symmetry leaves free, until what was left should change the stress by about 1% or 0.02 GPa, though a point, even the peak, can be some 6% high where the crystal is about to give way. The highest point was then nudged, within that symmetry, and relaxed again more tightly. A fall of under 2% or 0.12 GPa isn't counted as a peak. The peak is the highest calculated point, so its strain can be off by half a step, and its stress can be about 2% low. The runs had no spin, and at the highest stress a start from parallel moments found no lower state. With no load, the cell was also relaxed from a shake, which found nothing over 0.015 eV lower. The pure host that it's compared with was followed in the same supercell, with only the symmetry of the guest's site, so that it too can give way by a soft phonon that those allow. The pure host's path, on its own usual k-mesh, was tested near its highest stress, and further back if it was unstable there. The test took the phonons by finite displacements (Phonopy), at the 18 wavevectors of a supercell of 36 atoms with 216 k-points, and long waves in every direction from the elastic constants under that stress. It misses instabilities at other wavevectors, and any that has healed by that strain. Wavevectors are in the conventional cell's reciprocal vectors. There is no spin–orbit coupling, zero-point motion or temperature.", "known_errors": "Values of this sort haven't been checked against measurements. In a sample of cases, a finer k-mesh with less smearing moved most peaks by under 1%, but several metals' by up to 7%. Where a curve pauses, the mesh can also decide whether that pause counts as the first peak, and so change the value severalfold. Single points in a second code, our DFT code, on the same structures gave most peak stresses within 2%, and all over 1 GPa within 6%. A metal's first slope is less certain than its peak. In tests of a metal with a guest, the finer mesh moved changes from the pure host of under 20% by up to 2 percentage points, so a smaller change means little.", "peak_stress_GPa": {"r2SCAN": 45.2, "PBEsol": 48.3, "RPBE": 39.8}, "strain_at_the_peak_percent": {"r2SCAN": 10.5, "PBEsol": 11.2, "RPBE": 11.1}, "how_the_path_ends": {"r2SCAN, PBEsol and RPBE": "The stress passes through a smooth peak."}, "earlier_instability": "Whether a distortion that the path forbids sets in earlier wasn't tested. In r²SCAN, in the pure host, the path becomes unstable at about 7.2% strain and 34.7 GPa, which is 65% of its highest stress of 53.2 in its own cell, by a soft phonon at q = (0, 0.333, 0). So the guest's cell may not reach its peak either.", "pure_host_peak_stress_on_the_same_k_points_GPa": {"r2SCAN": 45.5, "PBEsol": 47.7, "RPBE": 39.8}, "change_from_the_pure_host_percent": {"RPBE": 0.0}, "agreement_on_the_change": "Every method is within 2 percentage points of zero.", "unstrained_crystal": {"space_group": "P-6m2 (187)", "conventional_cell_to_which_the_indices_refer_as_a_mean_over_the_supercell": {"r2SCAN": {"a_ang": 2.707, "c_ang": 4.271, "gamma": 120.0}, "PBEsol": {"a_ang": 2.696, "c_ang": 4.259, "gamma": 120.0}, "RPBE": {"a_ang": 2.738, "c_ang": 4.321, "gamma": 120.0}}, "volume_that_the_guest_adds_good_to_about_1_r2SCAN_ang3": 1.0, "structure_r2SCAN": {"cell_ang": [[5.414, 0.0, 0.0], [-2.707, 4.689, 0.0], [0.0, 0.0, 8.543]], "atoms_ang": ["Ru 1.357 0.780 3.203", "Ru 0.000 1.563 5.339", "Ru 1.357 0.780 7.476", "Ru -1.367 3.900 1.068", "Ru 0.000 3.129 3.203", "Ru -1.364 3.902 5.339", "Ru 0.000 3.129 7.476", "Ru 2.707 1.579 1.068", "Ru 4.058 0.780 3.203", "Ru 2.707 1.575 5.339", "Ru 4.058 0.780 7.476", "Ru 1.367 3.900 1.068", "Ru 2.707 3.126 3.210", "Ru 1.364 3.902 5.339", "Ru 2.707 3.126 7.468", "Re 0.000 1.563 1.068"]}}, "path_r2SCAN": {"columns": ["strain_percent", "stress_GPa", "energy_meV_per_atom", "volume_change_percent", "strain_along_x_percent", "strain_along_y_percent", "the_Ru–Ru_bond_that_stretches_most_ang"], "rows": ["0.0 | 0.0 | 0.0 | 0.0 | 0.0 | 0.0 | 2.643", "1.0 | 5.81 | 2.4 | 0.5 | -0.2 | -0.2 | 2.659", "2.5 | 14.0 | 14.8 | 1.4 | -0.5 | -0.5 | 2.684", "5.0 | 26.3 | 56.9 | 3.0 | -1.0 | -1.0 | 2.728", "7.5 | 36.7 | 122.1 | 4.6 | -1.3 | -1.3 | 2.773", "8.8 | 41.0 | 161.9 | 5.5 | -1.5 | -1.5 | 2.797", "10.0 | 44.8 | 205.8 | 6.4 | -1.6 | -1.6 | 2.82", "10.5 | 45.2 | 225.4 | 6.7 | -1.8 | -1.8 | 2.87", "11.1 | 45.2 | 245.4 | 7.0 | -1.8 | -1.8 | 2.911", "11.4 | 44.9 | 258.6 | 7.2 | -1.9 | -1.9 | 2.939", "11.8 | 44.6 | 271.2 | 7.4 | -2.0 | -2.0 | 2.963", "12.5 | 43.9 | 296.5 | 7.8 | -2.1 | -2.1 | 3.006", "15.0 | 40.2 | 381.1 | 9.2 | -2.6 | -2.6 | 3.122"]}, "path_PBEsol_strain_percent_and_stress_GPa": "0.0 0.02; 1.0 5.97; 2.5 14.4; 5.0 27.1; 7.5 37.7; 10.0 46.1; 10.6 47.5; 11.2 48.3; 12.5 47.7; 15.0 44.6", "path_RPBE_strain_percent_and_stress_GPa": "0.0 -0.01; 1.0 5.18; 2.5 12.5; 5.0 23.4; 7.5 32.5; 8.8 36.2; 10.0 39.6; 10.5 39.5; 11.1 39.8; 12.5 38.9; 15.0 36.1", "at_the_highest_stress_r2SCAN": {"space_group": "P-6m2 (187)", "stresses_xx_yy_zz_yz_xz_xy_GPa_tension_positive": [-0.03, -0.03, 45.2, 0.0, 0.0, 0.0], "bonds_in_the_cell_with_their_lengths_unstrained_and_here_ang": ["6 Ru–Ru: 2.64 to 2.87", "18 Ru–Ru: 2.65 to 2.86", "6 Ru–Ru: 2.63 to 2.76", "12 Ru–Ru: 2.65 to 2.78", "6 Ru–Re: 2.65 to 2.77", "3 Ru–Ru: 2.69 to 2.66", "6 Ru–Ru: 2.70 to 2.66", "2 more sets", "24 Ru–Ru: 2.71 to 2.66", "6 Ru–Re: 2.71 to 2.66", "3 Ru–Ru: 2.73 to 2.66"], "structure": {"cell_ang": [[5.32, 0.0, 0.0], [-2.66, 4.607, 0.0], [0.0, 0.0, 9.443]], "atoms_ang": ["Ru 1.330 0.768 3.490", "Ru 0.000 1.536 5.902", "Ru 1.330 0.768 8.314", "Ru -1.341 3.833 1.180", "Ru 0.000 3.071 3.490", "Ru -1.330 3.839 5.902", "Ru 0.000 3.071 8.314", "Ru 2.660 1.549 1.180", "Ru 3.990 0.768 3.490", "Ru 2.660 1.536 5.902", "Ru 3.990 0.768 8.314", "Ru 1.341 3.833 1.180", "Ru 2.660 3.071 3.613", "Ru 1.330 3.839 5.902", "Ru 2.660 3.071 8.191", "Re 0.000 1.536 1.180"]}}, "run_times": ["r²SCAN relaxation of the crystal, in VASP, 2 runs (2 atoms): 38 to 491 s each on 16 vCPUs (AMD EPYC).", "r²SCAN relaxations of the crystal with its guest, in VASP (16 atoms): 4,281 s on 32 vCPUs (AMD EPYC).", "r²SCAN relaxations along the path, in VASP, 14 runs (16 atoms): 1,295 to 2,644 s each on 32 vCPUs (AMD EPYC, Intel Xeon).", "r²SCAN relaxations along the path, in VASP (2 atoms): 994 s on 16 vCPUs (AMD EPYC).", "r²SCAN phonons and stiffness of the unstrained crystal, in VASP (36 atoms): 9,406 s on 32 vCPUs (AMD EPYC).", "r²SCAN phonons and stiffness of the strained crystal, in VASP, 4 runs (36 atoms): 5,567 to 13,178 s each on 32 vCPUs (AMD EPYC, Intel Xeon).", "r²SCAN relaxation of the crystal, in VASP (16 atoms): 401 s on 32 vCPUs (Intel Xeon).", "r²SCAN single point at the peak, and a trial of moments, in VASP (16 atoms): 1,115 s on 32 vCPUs (AMD EPYC).", "PBEsol relaxation of the crystal, in VASP, 2 runs (16 atoms): 425 to 647 s each on 32 vCPUs (AMD EPYC).", "PBEsol relaxations along the path, in VASP, 8 runs (16 atoms): 1,251 to 1,719 s each on 32 vCPUs (AMD EPYC).", "RPBE relaxation of the crystal, in VASP, 2 runs (16 atoms): 313 to 580 s each on 32 vCPUs (AMD EPYC).", "RPBE relaxations along the path, in VASP, 10 runs (16 atoms): 1,052 to 1,871 s each on 32 vCPUs (AMD EPYC, Intel Xeon)."]}